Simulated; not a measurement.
{"reaction": "Pt(acac)2 + SiH2Cl2 → Pt(acac)Cl + SiH2ClOC(CH3)(CHC(CH3)(O))", "what": "Exchange of ligands in the gas: acac on Pt changes places with Cl on the Si of SiH2Cl2.", "abbreviations": {"acac": "acetylacetonate, C5H7O2"}, "about": "One reaction of two uncharged molecules in the gas. The first is a precursor for atomic layer or chemical vapour deposition, a fragment of one or the product of its earlier exchanges, and the other a co-reactant, etchant, by-product or radical that it may meet. Such reactions run where doses overlap, and are only analogues of those on a surface. The reaction was listed by rule, so the same pair may react faster in another way, and its molecules may never have been made. Each is taken as a monomer, though some, such as BH3 and many of Al's, dimerise. Formulas show which atoms are joined, and no multiple bonds.", "method": {"program": "PySCF 2.15.1, in Gaussian basis sets with density fitting. Elements beyond Kr have scalar-relativistic core potentials, and lighter ones no relativity.", "search": "The learned potential OrbMol-v2 searched each molecule's shapes, conformers and spins. It sought the path from random guesses with the bonds half made, and by drawing the free molecules together, and followed each saddle down on both sides. Isomers of one complex are taken to interconvert freely.", "structures": "The lowest few forms of each molecule and the lowest path's saddles were relaxed in ωB97X-D3(BJ), in def2-TZVP with def2-SVP on C and H. So were that path's intermediates, and the reactants' complex and the deepest one where the potential binds them by over 34 kJ/mol, in one whole spin. That functional also gave the harmonic vibrations (by finite differences), the dipoles, the Mayer bond orders and the Hirshfeld charges, whose free atoms are spherical, spin-restricted Hartree–Fock ones.", "energies": "Single points on those structures in def2-TZVPD, with no counterpoise correction. ωB97M-V is the main method, and each molecule has the spin that is lowest in it. Open shells are unrestricted, and so is a singlet saddle, pair's complex or molecule with a partly filled d shell, where ωB97X-D3(BJ) finds that lower. Those states were tested for stability only in that functional, from which the others start. The d⁰ molecules of Cr, Ru and Os were tested too, unless a doubt says otherwise, but are taken as open shells only where all four functionals prefer that by 8 kJ/mol or more, since exact exchange favours it. Other singlet molecules are restricted and untested. r²SCAN has no exact exchange, and usually puts barriers too low. Spin–orbit coupling is left out, but for the levels of free O, OH and halogen atoms, which are from separate first-order PBE0 runs in our DFT code.", "thermal_terms": "Ideal gases at 1 bar, of rigid rotors with unscaled harmonic vibrations, each in one conformer. The entropy of modes under about 100 cm⁻¹ is damped by Grimme's formula. All the methods share these terms.", "rates": "Transition-state theory from the free reactants over each saddle, with Eckart's tunnelling. That is in series with their meeting, as hard spheres 5 Å across, and with the products' parting, by detailed balance with such a meeting (or for a single product, with its falling apart at kT/h). They're forward rates, in the limit of high pressure, with any complex in a steady state. An error of 10 kJ/mol changes one eightfold at 300 °C. The shared entropies' error can be tenfold too, and isn't in the spread."}, "known_errors": ["Against measurements on small molecules, ωB97M-V missed three of our five marks. Its reaction enthalpies are off by 7 kJ/mol on average (8%) in 27 cases with no transition metal, which passed, and by 20 (24%) in 14 with one, which missed. Its 16 rates of abstraction are off threefold on average, which passed. Its 12 other rates are off twentyfold, and their changes between like cases by 106%, which missed. The worst are its only two of transition metals: Ti(NMe2)4 with NH3 is ten million times too slow, for no known reason, and Fe(CO)4 with H2, which changes spin, 20,000 times too fast. Its 20 activation energies are off by 7 kJ/mol (42%), which missed. In that order CCSD(T), which lacks that Ti case, is off by 6%, 16%, elevenfold, eightfold and 21%. Four more cases have no calculated rate. Nearly all the rates are of silanes and germanes, and none is of Mo, W, Ru, Rh or Ir, nor of an exchange between centres, a silylation, an addition to an oxo or a transfer of O.", "In 47 random cases with a rate, most of them small, a separate search from other random starts gave one over ten times higher in 1 (2%), by 300,000 times, and over ten times lower in 2.", "DFT refines only the potential's lowest saddle for a stage, unless that fails. "], "molecules": {"Pt(acac)2": {"spin": "singlet", "reacting_bonds": ["Pt–O 1.99 Å, order 0.60; summed over that group's 2 donor atoms, 1.21"], "charges_e": ["Pt +0.34"], "dipole_D": 0.0, "symmetry_number": 4}, "SiH2Cl2": {"spin": "singlet", "reacting_bonds": ["Si–Cl 2.04 Å, order 1.18"], "charges_e": ["Si +0.35"], "dipole_D": 1.23, "symmetry_number": 2}, "Pt(acac)Cl": {"spin": "singlet", "reacting_bonds": ["Pt–Cl 2.22 Å, order 0.96"], "charges_e": ["Pt +0.23"], "dipole_D": 5.16, "symmetry_number": 1}, "SiH2ClOC(CH3)(CHC(CH3)(O))": {"spin": "singlet", "reacting_bonds": ["Si–O 1.72 Å, order 0.87; summed over that group's 2 donor atoms, 1.38"], "charges_e": ["Si +0.35"], "dipole_D": 7.0, "symmetry_number": 1}}, "reaction_enthalpy_at_298_K_kJ_mol": {"ωB97M-V": 119.0, "PW6B95-D3(BJ)": 121.9, "PBE0-D3(BJ)": 129.8, "r²SCAN-D4": 148.3, "range": "29.3 kJ/mol, 23% of their mean size", "signs": "agree"}, "of_which_zero_point_kJ_mol": -5.8, "reaction_entropy_at_298_K_J_mol_K": 64.0, "ωB97M-V_reaction_free_energy_at_1_bar_kJ_mol": {"100 °C": 95.2, "200 °C": 88.8, "300 °C": 82.5, "400 °C": 76.1}, "paths": [{"whole_spin": "singlet", "tries": 288, "path": "The lowest found. A lower one may exist.", "stages": [{"saddle_between": "the reactants' complex and an intermediate with both the old and the new bonds, by descents in DFT", "imaginary_mode_cm-1": "152i", "enthalpy_over_the_free_reactants_at_298_K_kJ_mol": {"ωB97M-V": 104.8, "PW6B95-D3(BJ)": 106.8, "PBE0-D3(BJ)": 110.8, "r²SCAN-D4": 113.7, "range": "8.9 kJ/mol, 8% of their mean size", "signs": "agree"}, "of_which_zero_point_kJ_mol": 1.2, "entropy_at_298_K_J_mol_K": -165.7, "parting": ["Pt–O 2.00 Å, order 0.55; summed over that group's 2 donor atoms, 0.65", "Si–Cl 2.11 Å, order 0.96"], "forming": ["Pt–Cl 2.64 Å, order 0.31", "Si–O 2.07 Å, order 0.38"], "charge_on_the_first_reactants_atoms_e": 0.18, "structure_Å": "Pt 0.00 0.00 0.00; C 1.14 -0.74 4.50; H 1.21 -1.73 4.98; H 2.04 -0.16 4.76; H 0.27 -0.20 4.89; C 1.04 -0.85 3.00; O 0.62 0.19 2.37; C 1.42 -2.04 2.38; H 1.75 -2.84 3.05; C 1.55 -2.32 1.00; C 2.22 -3.61 0.59; H 3.13 -3.36 0.01; H 2.50 -4.23 1.45; H 1.55 -4.17 -0.07; O 1.18 -1.62 0.01; C -2.93 3.02 -0.57; H -3.16 3.20 0.49; H -3.85 3.06 -1.16; H -2.25 3.82 -0.90; C -2.23 1.69 -0.70; O -1.15 1.61 -0.03; C -2.78 0.68 -1.50; H -3.72 0.91 -2.01; C -2.24 -0.60 -1.71; C -2.96 -1.58 -2.61; H -3.19 -2.49 -2.03; H -2.29 -1.87 -3.43; H -3.89 -1.16 -3.02; O -1.17 -1.06 -1.21; Cl 1.74 4.22 2.51; Si 1.17 2.18 2.49; H -0.28 2.38 2.59; H 2.05 1.74 3.59; Cl 1.90 1.75 0.56"}, {"saddle_between": "an intermediate with both the old and the new bonds and the products' complex, by descents on the potential, whose saddle is like this one", "imaginary_mode_cm-1": "98i", "enthalpy_over_the_free_reactants_at_298_K_kJ_mol": {"ωB97M-V": 79.5, "PW6B95-D3(BJ)": 77.9, "PBE0-D3(BJ)": 84.7, "r²SCAN-D4": 88.1, "range": "10.2 kJ/mol, 12% of their mean size", "signs": "agree"}, "of_which_zero_point_kJ_mol": 2.4, "entropy_at_298_K_J_mol_K": -173.5, "parting": ["Pt–O 2.04 Å, order 0.47", "Si–Cl 2.46 Å, order 0.57"], "forming": ["Pt–Cl 2.32 Å, order 0.60", "Si–O 1.75 Å, order 0.85"], "charge_on_the_first_reactants_atoms_e": 0.22, "structure_Å": "Pt 0.00 0.00 0.00; C 2.74 -0.30 4.21; H 3.42 -1.11 4.48; H 3.33 0.51 3.74; H 2.27 0.12 5.11; C 1.69 -0.75 3.24; O 0.67 0.06 3.03; C 1.75 -1.99 2.65; H 2.51 -2.69 3.01; C 0.84 -2.49 1.66; C 0.75 -3.99 1.52; H 0.08 -4.26 0.69; H 1.75 -4.41 1.34; H 0.38 -4.43 2.46; O 0.11 -1.83 0.90; C -1.12 3.32 -2.35; H -0.97 4.07 -1.56; H -2.02 3.57 -2.93; H -0.23 3.35 -3.01; C -1.21 1.97 -1.71; O -0.16 1.63 -1.08; C -2.39 1.20 -1.83; H -3.20 1.64 -2.40; C -2.58 -0.08 -1.30; C -3.87 -0.82 -1.57; H -4.34 -1.08 -0.61; H -3.64 -1.76 -2.09; H -4.57 -0.23 -2.18; O -1.75 -0.74 -0.59; Cl 0.28 3.44 1.39; Si 0.64 1.76 2.64; H -0.72 1.83 3.23; H 1.75 2.28 3.46; Cl 1.99 0.92 0.76"}], "lowest_complexes_found": [{"what": "the products' complex", "enthalpy_over_the_free_reactants_at_298_K_kJ_mol": {"ωB97M-V": -33.9, "PW6B95-D3(BJ)": -34.2, "PBE0-D3(BJ)": -28.0, "r²SCAN-D4": -21.6, "range": "12.6 kJ/mol, 43% of their mean size", "signs": "agree"}, "entropy_at_298_K_J_mol_K": -160.5, "parting": ["Pt–O 3.30 Å, order 0.00", "Si–Cl 3.37 Å, order 0.07"], "forming": ["Pt–Cl 2.29 Å, order 0.76", "Si–O 1.71 Å, order 0.89; summed over that group's 2 donor atoms, 1.59"], "other_bonds_between_the_two": ["Pt–Cl 2.32 Å, order 0.57"], "charge_on_the_first_reactants_atoms_e": 0.22}, {"what": "an intermediate with both the old and the new bonds", "enthalpy_over_the_free_reactants_at_298_K_kJ_mol": {"ωB97M-V": 35.3, "PW6B95-D3(BJ)": 33.7, "PBE0-D3(BJ)": 41.4, "r²SCAN-D4": 47.2, "range": "13.5 kJ/mol, 34% of their mean size", "signs": "agree"}, "entropy_at_298_K_J_mol_K": -173.1, "parting": ["Pt–O 2.04 Å, order 0.43", "Si–Cl 2.44 Å, order 0.54"], "forming": ["Pt–Cl 2.30 Å, order 0.65", "Si–O 1.79 Å, order 0.74; summed over that group's 2 donor atoms, 0.98"], "charge_on_the_first_reactants_atoms_e": 0.29}]}], "rates": {"°C": [100, 200, 300, 400], "log10_rate_constant_cm3_per_molecule_and_s": {"ωB97M-V": [-29.9, -26.7, -24.6, -23.1], "PW6B95-D3(BJ)": [-30.1, -26.9, -24.8, -23.3], "PBE0-D3(BJ)": [-30.7, -27.4, -25.2, -23.6], "r²SCAN-D4": [-31.1, -27.7, -25.4, -23.8], "range": [1.2, 1.0, 0.8, 0.7]}, "ωB97M-V_log10_chance_per_collision": [-20.3, -17.1, -15.1, -13.7], "ωB97M-V_limited_at_300_°C_by": "a saddle", "ωB97M-V_tunnelling_factor_at_the_highest_saddle": [1.0, 1.0, 1.0, 1.0]}, "run_times": ["search over shapes, conformers and spins, with the learned potential OrbMol-v2 (29 atoms): 145 s on 16 vCPUs (AMD EPYC).", "ωB97X-D3(BJ) relaxations and vibrations, and single points in four functionals, in PySCF (29 atoms): 3,255 s on 16 vCPUs (AMD EPYC).", "search over shapes, conformers and spins, with the learned potential OrbMol-v2, 3 runs (5 to 18 atoms): 13 to 83 s each on 4 vCPUs (AMD EPYC, Intel Xeon).", "ωB97X-D3(BJ) relaxations and vibrations, and single points in four functionals, in PySCF (5 atoms): 66 s on 4 vCPUs (AMD EPYC).", "ωB97X-D3(BJ) relaxations and vibrations, and single points in four functionals, in PySCF, 2 runs (16 to 18 atoms): 779 to 6,272 s each on 8 vCPUs (AMD EPYC).", "search for a reaction's path, with the learned potential OrbMol-v2, 2 runs (34 atoms): 1,498 to 2,804 s each on 16 vCPUs (AMD EPYC).", "ωB97X-D3(BJ) saddle search and vibrations, and single points in four functionals, in PySCF, 2 runs (34 atoms): 6,640 to 15,534 s each on 32 vCPUs (AMD EPYC).", "ωB97X-D3(BJ) relaxation of a complex, its vibrations, and single points in four functionals, in PySCF, 2 runs (34 atoms): 8,049 to 10,112 s each on 32 vCPUs (AMD EPYC, Intel Xeon)."]}